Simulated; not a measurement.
{"property": "how strain changes a point defect's energies", "host": "rutile SnO2", "formula": "SnO2", "defect": "a vacancy of Sn paired with an interstitial H", "symbol": "v_Sn–H_i", "method": "Plane-wave PAW DFT, in a supercell of 120 sites with one k-point away from Γ, Gaussian smearing of 0.01 eV and no symmetry, at 0 K and without vibrations, dispersion or spin–orbit coupling. Each charge starts from its own lowest site, structure and spin, which a search of many sites, rebonded shapes and random moves had found in r²SCAN and HSE06, without strain and with an older build. HSE06 relaxed the atoms to 0.005 eV/Å without strain, and to 0.01 at each strain of the series. DD-r²SCAN and r²SCAN each moved the atoms again, without strain. Each method has its own lattice and elastic constants, and its cutoff's middle is 510 eV in HSE06, 570 eV in DD-r²SCAN and 570 eV in r²SCAN. DD-r²SCAN is a dielectric-dependent global hybrid on r²SCAN, whose 24.3% of exact exchange is the inverse of r²SCAN's optical permittivity. G₀W₀ gives only the slope of the host's gap, on r²SCAN's orbitals and lattice and among 4×4×4 k-points, and warned that its gap or screening isn't converged. Each relaxed cell was searched for lower electronic states, with an open shell's net spin held. A strained one starts from the unstrained structure and magnetic order, so another form may come lower under strain. Dipoles come from the stress less the perfect supercell's, averaged over the defect's own symmetry. Charged formation energies have Kumagai and Oba's correction, with r²SCAN's static permittivity and its slope in the strain. Their dipoles take the band edge's own slope, in place of the program's estimated offset.", "known_error": "Against measurements, and as a share of their mean size, HSE06 missed the volumes of 12 dopants in Si, Ge, GaAs and diamond by 20% on average, the pressure shifts of 16 levels in Si, Ge, GaAs and InP by 19%, and the traceless dipoles of 6 defects in Si and diamond by 26%, with every clear sign right. Most of those levels' shifts are largely the band's own. No other host was checked, and so no oxide or nitride.", "definitions": "Strain and stress are positive in tension. The conventional cell's a lies along x and its b in the plane of x and y, and tensors are listed as xx, yy, zz, yz, xz and xy. The elastic dipole is minus the formation energy's slope in the strain, with the atoms' chemical potentials fixed. The relaxation volume is that energy's slope in the pressure, where 1 Å³ is 6.24 meV/GPa. It's the crystal's change of volume at a fixed number of sites. An atom's listed neighbours are only its nearest, and may leave out bonds that are over about a tenth longer. So these volumes and the series leave out the new site that a vacancy's atom may take elsewhere, which its formation volume and enthalpy would include. A charged defect's values depend on where its electrons go, and have the Fermi level tied to the valence band's top unless they name the conduction band. Where a strain splits either edge, dipoles and slopes take its mean, while the series takes the highest valence state and the lowest conduction one. Under biaxial strain the crystal is a film on the named plane with a free face, and under uniaxial stress a bar along the named direction with free sides, both by linear elasticity. Slopes are for the printed orientation under each equivalent plane or direction. The series takes at each sign the one that lowers the energy most, as if the defect could turn. Each charge is oriented and turned by itself, so the difference of two charges' printed slopes needn't be a level's. The values hold only for the printed form and its copies under the host's symmetry. Any form on an unlike site or along an unlike bond wasn't strained, though it can lie close in energy and have slopes of the other sign.", "notes": ["By the search it can also take the charge 0 and +1, at which it wasn't strained.", "All the methods share a supercell and k-point that needn't have the host's symmetry. Where an unpaired electron has nearly equal orbitals to choose from, that can pick one or turn the dipole."], "host_crystal": {"space_group": "P4_2/mnm", "a_b_c_Å": {"HSE06": [4.755, 4.755, 3.188], "DD-r²SCAN": [4.721, 4.721, 3.172], "r²SCAN": [4.76, 4.76, 3.201]}, "volume_per_atom_Å3": {"HSE06": 12.01, "DD-r²SCAN": 11.78, "r²SCAN": 12.08}, "bulk_modulus_GPa": {"HSE06": 206, "DD-r²SCAN": 227, "r²SCAN": 203}, "elastic_constants_in_HSE06_GPa": {"C11": 259, "C12": 173, "C13": 155, "C33": 454, "C44": 101, "C66": 206}, "band_gap_eV": {"HSE06": 2.94, "DD-r²SCAN": 4.32, "r²SCAN": 1.78}, "gap_under_pressure_meV_per_GPa": {"HSE06": 55.0, "DD-r²SCAN": 53.7, "r²SCAN": 53.5, "G₀W₀": 69.0}, "dipole_to_add_per_unit_charge_for_the_conduction_band_in_HSE06_eV": [10.5, 10.5, 15.2, 0.0, 0.0, 0.0]}, "states": [{"charge": -2, "net_spin_μB": 1, "structure_in_HSE06": {"point_group_within_0.04_Å": "1", "in_words": "One H lies between the sites, with 1 O at 0.98 Å. A site of Sn, which in the perfect crystal has 6 neighbours at a mean 2.06 Å, is empty, with 6 O at 2.11 to 2.25 Å from its middle. The largest moments, in μB, are 0.86 on O.", "nearest_atoms_Å": ["H 0.36 -0.27 0.38", "O 0.59 -0.67 1.24", "O -1.87 -1.21 -0.40", "O 1.16 1.74 -0.37", "O 0.60 -0.72 -2.06", "O -1.33 1.26 1.31", "O -1.21 1.41 -2.14"]}, "Bader_charges_and_volumes_in_HSE06": "H +0.66 e and 2.0 Å³; the perfect host's O -1.32 e and 13.1 Å³; the perfect host's Sn +2.64 e and 9.8 Å³", "elastic_dipole_eV": {"HSE06": [11.1, 9.8, 4.2, 3.6, -2.3, -3.2], "DD-r²SCAN": [11.1, 9.8, 3.5, 3.7, -2.4, -4.0], "r²SCAN": [9.6, 8.2, 2.9, 3.6, -2.0, -2.5]}, "relaxation_volume_Å3": {"HSE06": 7.3, "DD-r²SCAN": 6.5, "r²SCAN": 6.2}, "relaxation_volume_with_the_Fermi_level_at_the_conduction_band_Å3": {"HSE06": -10.3, "DD-r²SCAN": -10.7, "r²SCAN": -11.0}, "slopes_of_the_formation_energy": {"meV_per_%_of_biaxial_strain": {"(0 0 1)": {"HSE06": -181, "DD-r²SCAN": -185, "r²SCAN": -158}}, "meV_per_%_of_strain_under_uniaxial_stress": {"[1 0 0]": {"HSE06": -47, "DD-r²SCAN": -47, "r²SCAN": -43}, "[0 1 0]": {"HSE06": -28, "DD-r²SCAN": -26, "r²SCAN": -20}}}}, {"charge": -3, "net_spin_μB": 0, "structure_in_HSE06": {"point_group_within_0.1_Å": "m", "in_words": "One H lies between the sites, with 1 O at 0.98 Å. A site of Sn, which in the perfect crystal has 6 neighbours at a mean 2.06 Å, is empty, with 6 O at 2.11 to 2.21 Å from its middle.", "nearest_atoms_Å": ["H 0.31 -0.32 0.39", "O 0.63 -0.64 1.25", "O 1.22 1.78 -0.36", "O -1.78 -1.21 -0.36", "O 0.67 -0.68 -2.07", "O -1.28 1.29 1.33", "O -1.29 1.30 -2.10"]}, "Bader_charges_and_volumes_in_HSE06": "H +0.67 e and 2.0 Å³", "elastic_dipole_eV": {"HSE06": [11.5, 11.5, 7.0, 1.5, -1.5, -0.4], "DD-r²SCAN": [11.5, 11.5, 6.4, 1.5, -1.5, -1.0], "r²SCAN": [10.5, 10.5, 5.7, 1.5, -1.5, -0.5]}, "relaxation_volume_Å3": {"HSE06": 8.4, "DD-r²SCAN": 7.5, "r²SCAN": 7.6}, "relaxation_volume_with_the_Fermi_level_at_the_conduction_band_Å3": {"HSE06": -18.1, "DD-r²SCAN": -18.4, "r²SCAN": -18.1}, "slopes_of_the_formation_energy": {"meV_per_%_of_biaxial_strain": {"(0 0 1)": {"HSE06": -182, "DD-r²SCAN": -185, "r²SCAN": -171}}, "meV_per_%_of_strain_under_uniaxial_stress": {"[1 0 0], [0 1 0]": {"HSE06": -38, "DD-r²SCAN": -37, "r²SCAN": -34}}}}], "levels": [{"transition": "(-2/-3)", "above_the_valence_band_eV": {"HSE06": 2.14, "DD-r²SCAN": 2.86, "r²SCAN": 1.27}, "growth_of_its_distance_from_the_valence_band_meV_per_GPa": {"HSE06": 7, "DD-r²SCAN": 6, "r²SCAN": 9}, "growth_of_its_distance_from_the_conduction_band_meV_per_GPa": {"HSE06": 48, "DD-r²SCAN": 48, "r²SCAN": 44}}], "agreement_of_the_methods": "Each of the defect's volumes and slopes has 3 methods. Of the 11 that aren't close to zero, they agree on every sign, and their range is a median 10% of the largest size. They agree on the order of the charges' volumes.", "series_in_HSE06": {"hydrostatic_pressure": {"volume_change_%": [-1.5, 0.0, 1.5], "pressure_GPa": [3.22, 0.0, -2.96], "band_gap_eV": [3.117, 2.944, 2.778], "charge_-2": {"change_in_formation_energy_meV": [126, 0, -152], "mean_distance_from_H_to_its_1_nearest_O_Å": [0.977, 0.976, 0.975], "mean_distance_from_an_empty_site_of_Sn_to_its_neighbours_Å": [2.127, 2.157, 2.187]}, "charge_-3": {"change_in_formation_energy_meV": [148, 0, -173], "mean_distance_from_H_to_its_1_nearest_O_Å": [0.978, 0.977, 0.976], "mean_distance_from_an_empty_site_of_Sn_to_its_neighbours_Å": [2.13, 2.16, 2.189]}, "(-2/-3)_above_the_valence_band_eV": [2.16, 2.139, 2.117]}, "biaxial_strain_on_(0 0 1)": {"strain_%": [-2.0, -1.0, 0.0, 1.0, 2.0], "stress_GPa": [-6.99, -3.38, 0.0, 3.14, 6.02], "volume_change_per_unit_strain": 1.32, "band_gap_eV": [3.184, 3.058, 2.944, 2.844, 2.76], "rise_of_the_valence_top_beyond_its_mean_slope_meV": [-8, -2, 0, -2, -9], "charge_-2": {"change_in_formation_energy_meV": [289, 163, 0, -193, -408], "mean_distance_from_H_to_its_1_nearest_O_Å": [0.98, 0.978, 0.976, 0.975, 0.975], "mean_distance_from_an_empty_site_of_Sn_to_its_neighbours_Å": [2.116, 2.137, 2.157, 2.178, 2.196]}, "charge_-3": {"change_in_formation_energy_meV": [303, 168, 0, -196, -410], "mean_distance_from_H_to_its_1_nearest_O_Å": [0.978, 0.978, 0.977, 0.976, 0.976], "mean_distance_from_an_empty_site_of_Sn_to_its_neighbours_Å": [2.117, 2.139, 2.16, 2.18, 2.199]}, "(-2/-3)_above_the_valence_band_eV": [2.153, 2.143, 2.139, 2.135, 2.136]}, "uniaxial_stress_along_[1 0 0]_unless_another_is_named": {"strain_%": [-1.0, 0.0, 1.0], "stress_GPa": [-1.34, 0.0, 1.36], "volume_change_per_unit_strain": 0.27, "band_gap_eV": [2.968, 2.944, 2.923], "charge_-2": {"direction": ["[0 1 0]", null, "[1 0 0]"], "change_in_formation_energy_meV": [28, 0, -46], "mean_distance_from_H_to_its_1_nearest_O_Å": [0.977, 0.976, 0.977], "mean_distance_from_an_empty_site_of_Sn_to_its_neighbours_Å": [2.153, 2.157, 2.162]}, "charge_-3": {"change_in_formation_energy_meV": [42, 0, -35], "mean_distance_from_H_to_its_1_nearest_O_Å": [0.977, 0.977, 0.977], "mean_distance_from_an_empty_site_of_Sn_to_its_neighbours_Å": [2.156, 2.16, 2.164]}, "(-2/-3)_above_the_valence_band_eV": [2.153, 2.139, 2.15]}}, "run_times": ["HSE06 relaxation and search for lower states of the perfect supercell, in the DFT code (120 atoms): 27 s on one H200.", "HSE06 relaxation and search for lower states, in the DFT code, 2 runs (120 atoms): 28 to 38 s each on one H200.", "HSE06 relaxations and searches for lower states under strain of the perfect supercell, in the DFT code, 3 runs (120 atoms): 38 to 43 s each on one H200.", "HSE06 relaxations and searches for lower states under strain of the perfect supercell, in the DFT code (120 atoms): 67 s on one H100.", "HSE06 relaxations and searches for lower states under strain, in the DFT code, 2 runs (120 atoms): 188 to 245 s each on one H200.", "DD-r²SCAN relaxation and search for lower states of the perfect supercell, in the DFT code (120 atoms): 31 s on one H200.", "DD-r²SCAN relaxation and search for lower states, in the DFT code, 2 runs (120 atoms): 42 to 60 s each on one H200.", "r²SCAN relaxation and search for lower states of the perfect supercell, in the DFT code (120 atoms): 69 s on 8 vCPUs (AMD EPYC).", "r²SCAN relaxation and search for lower states, in the DFT code, 2 runs (120 atoms): 133 to 299 s each on 8 vCPUs (AMD EPYC)."]}